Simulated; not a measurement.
{"formula": "Ba4AlNbO8", "space_group": "P2_1/c", "property": "Bader charges", "method": {"name": "r²SCAN, with Bader's analysis of the density", "program": "our DFT code", "known_error": "In our tests on over 100 crystals, our DFT code's and VASP's mean charges of an element differed by 0.01 e in the median, and by about 0.3 e at most, in perchlorates, where our DFT code's match a calculation with all the electrons."}, "notes": ["Sites are numbered by element in the order of the structure's list, and are given only where an element's atoms differ by 0.05 e or more.", "A Bader charge is not an oxidation state: in a salt it's usually smaller, and in an alloy it also counts how the atoms share the space.", "Our own script averages the atoms' charges, and gives any maximum of the density on a bond between two like atoms of a non-metal or metalloid to those atoms.", "The remaining notes are on the crystal's structure and ground state.", "In a wide-gap oxide of Ti, V, Nb, Ta, Mo or W, the gap in r²SCAN is typically 0 to 15% below the measured edge of absorption, by our tests."], "structure": {"cell": {"a": 7.49, "b": 6.034, "c": 20.695, "beta": 98.15}, "sites": [["Ba", "4e", 0.0146, 0.2458, 0.3636], ["Ba", "4e", 0.2074, 0.2244, 0.0462], ["Ba", "4e", 0.3541, 0.7256, 0.2883], ["Ba", "4e", 0.4665, 0.7405, 0.0946], ["Al", "4e", 0.2296, 0.7201, 0.9392], ["Nb", "4e", 0.1556, 0.2404, 0.2111], ["O", "4e", 0.0021, 0.5068, 0.2491], ["O", "4e", 0.0523, 0.7381, 0.3707], ["O", "4e", 0.1536, 0.6952, 0.5128], ["O", "4e", 0.2633, 0.0679, 0.4449], ["O", "4e", 0.2772, 0.0287, 0.6687], ["O", "4e", 0.2833, 0.0105, 0.175], ["O", "4e", 0.3136, 0.2412, 0.7917], ["O", "4e", 0.4241, 0.6487, 0.4196]], "relaxed_in": "r²SCAN", "starting_structure": "a guess, made by putting other elements into another crystal's structure, and relaxing or resizing it with learned potentials"}, "values": {"mean_charges_e": {"Ba": 1.57, "Al": 2.53, "Nb": 2.8, "O": -1.45}, "charges_of_unlike_sites_e": {"O1": -1.37, "O2": -1.54, "O3": -1.6, "O4": -1.58, "O5": -1.33, "O6": -1.29, "O7": -1.3, "O8": -1.6}, "mean_basin_volumes_Å3": {"Ba": 23.6, "Al": 3.6, "Nb": 9.0, "O": 15.5}}, "ground_state": {"method": "r²SCAN", "program": "our DFT code", "energy_above_hull_meV_per_atom": 0, "magnetic_order": "none"}, "run_times": {"this_property": ["Our DFT code, r²SCAN single point with Bader charges (56 atoms, 50 k-points): 60 s on 16 vCPUs (AMD EPYC)."]}}